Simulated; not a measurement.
{"formula": "SrCu3Ge", "space_group": "P4/nmm", "property": "orbital make-up of the electronic states", "method": {"name": "r²SCAN, with Löwdin's projections of the states", "program": "our DFT code", "known_error": "In our tests on 61 crystals, our DFT code and VASP agreed within 0.05 eV on a centre and 1 point on a share nine times in ten, but another choice of orbitals often changes a share by 10 to 60% of itself, and typically moves a centre by 0.1 eV, or by 0.3 for an early metal's d and 0.7 for a metal's p."}, "notes": ["Our DFT code projects the states on free atoms' orbitals, made orthogonal by Löwdin's method, and our own script averages over energy, so counts and shares are approximate.", "A shell's centre is the mean energy of the middle 80% of its filled states, over all its element's atoms, and its marks are the means around their 10% and 90% points. Its count includes its share of the bonds, so a formally empty shell has one too.", "Energies are from the Fermi level, and states are counted down to −12 eV, or −17 for Ge 4s and Ge 4p. A shell may have gaps between its marks, so its centre is a mean and needn't be a level. Weight in a distant band can pull a mark far out, and the centre too.", "Densities of states are of both spins, and are converged to about 5%, except beside narrow peaks and in dips. Those at the Fermi level are averaged over about 0.1 eV, so beside a steep edge they take in its tail.", "The empty d shell of Sr is projected on for the shares, and not for the counts.", "The d shell of Sr is wide enough to take in part of the neighbours' states, so its weight at the Fermi level can be too high."], "caution": "Some of these results are doubtful; see the notes after them.", "structure": {"origin_choice": 2, "cell": {"a": 5.938, "c": 5.12}, "sites": [["Sr", "2a", 0.75, 0.25, 0], ["Cu", "2c", 0.25, 0.25, 0.2306], ["Cu", "4e", 0, 0, 0.5], ["Ge", "2c", 0.25, 0.25, 0.742]], "relaxed_in": "r²SCAN", "starting_structure": "a guess, made by putting other elements into another crystal's structure, and relaxing or resizing it with learned potentials"}, "values": {"filled_shells": {"Cu 3d": {"electrons_per_atom": 9.8, "centre_eV": -3.22, "lower_mark_eV": -4.2, "upper_mark_eV": -2.3}, "Ge 4s": {"electrons_per_atom": 1.6, "centre_eV": -9.1, "lower_mark_eV": -10.3, "upper_mark_eV": -3.4}, "Ge 4p": {"electrons_per_atom": 3.7, "centre_eV": -3.28, "lower_mark_eV": -5.6, "upper_mark_eV": -1.1}}, "states_at_the_fermi_level_per_eV_per_atom": 0.49, "mean_states_per_eV_per_atom_in_ranges_from_the_fermi_level": {"−1.5 to 0 eV": 0.35, "−0.3 to 0 eV": 0.37, "0 to 0.3 eV": 0.52, "0 to 1.5 eV": 0.41}, "shares_at_the_fermi_level_percent": {"Sr 4d": 33, "Ge 4p": 13, "Cu 3d": 9, "Ge 4s": 3, "the rest": 43}, "states_at_the_fermi_level_per_eV_per_atom_of_its_element": {"Sr 4d": 0.81, "Cu 3d": 0.072, "Ge 4s": 0.066, "Ge 4p": 0.31}}, "ground_state": {"method": "r²SCAN", "program": "our DFT code", "energy_above_hull_meV_per_atom": 94, "magnetic_order": "none"}, "notes_on_the_results": {"notes": ["Within 1.5 eV of the Fermi level the density of states, per eV and atom and averaged over about 0.1 eV, is highest (0.72) at −1.45 eV. Within 1.5 eV of the Fermi level it is lowest (0.12) at −0.70 eV.", "The rest of the states lies in shells that aren't named, such as most elements' outer s, or in no orbital, as between the atoms. At the Fermi level it is so large that the named shells are a poor description. Most metals' empty p shells aren't projected on, so their neighbours' counts and shares take in part of that weight."]}, "run_times": {"this_property": ["Our DFT code, r²SCAN single point with density of states, 2 runs (10 atoms, 252 k-points, 1,573-point k-mesh for the density of states): 18 to 19 s each on 16 vCPUs (AMD EPYC).", "Of these, the runs added for the analysis of the shells (methods run: r²SCAN) used 4.8 vCPU-minutes.", "Of these, the runs added for the analysis of the Fermi level (methods run: r²SCAN) used 5.1 vCPU-minutes.", "A calculation may also rest on runs that weren't added for it."]}}